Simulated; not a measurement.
{"material": "Pmc2₁ InGaN₂(010) [wurtzite (10-10)] on C2/c SnNb₂O₆(100)", "family": "junctions of semiconductors and insulators", "design": {"substrate": "SnNb2O6", "film": "InGaN2", "fit": 1}, "method": "One abrupt interface between two stoichiometric slabs in vacuum, at 0 K, with the film strained to the substrate. Indices are on the axes of each space group's standard setting. Each crystal was relaxed beforehand in r²SCAN+rVV10 in VASP. The learned potential PET-MAD ranked its faces and endings, and with D3 chose the arrangement, and but for magnetic metals and some other magnets set the film's thinning and inner displacements and each slab's far face, which DFT holds as they are. r²SCAN+rVV10 in our DFT code (PAW, 480 eV, dipole correction) relaxed up to 6 Å on each side of the interface, and the same atoms of each slab alone, for up to three pairs of endings. The values are those of the pair with the highest work of separation less the cost of its two cuts, which is the potential's less what the bare slabs gain in DFT. Band edges are those of the unstrained bulk crystals in HSE06, plus any spin–orbit shift from r²SCAN in VASP, lined up by the atoms' potentials in each slab's middle, and followed to the interface along any field there.", "check_against_measurements": {"summary": "The valence offsets were compared with published measurements on 103 pairs, whatever face was measured, and the conduction offsets on 40, many of them derived from measured gaps. They were 0.91 and 0.93 eV off (root mean square). Half of the valence offsets were within 0.38 eV, but 19 missed by over 1 eV, and the worst by 3.9 eV. Sorted afterwards, those with a face that is said to be made neutral by a partly filled plane, or with a warning of a field, did no better than predicting no change, and those with a gap of over 6 eV were about 1.2 eV off. The work and the dipole are unchecked. About a fifth of the library was added after this comparison: most of its magnets, ordered alloys and semimetals, every crystal of over 24 atoms, and those with Pr, Nd or a noble gas.", "properties": {"valence offset": {"bar": "missed, with a mean error in a change of 0.92 eV, against a bar of 0.35 and 1.76 for predicting no change", "least_change_taken_as_resolved": "0.95 eV"}, "conduction offset": {"bar": "missed, with a mean error in a change of 0.70 eV, against a bar of 0.35 and 1.42 for predicting no change", "least_change_taken_as_resolved": "0.95 eV"}}}, "known_limit": "Our DFT code often warns that a k-mesh, which is shifted off Γ, lacks the crystal's symmetry. For 107 bulk crystals with that warning, the HSE06 gaps were within 0.1 eV of VASP's. Its effect on the slabs is untested.", "warnings": ["Under this face, InGaN₂'s ordered cell has planes with unlike shares of In and Ga, where a random alloy's are alike. So its bare levels and the values belong to this ordering and ending, and needn't be the alloy's.", "InGaN₂ is a small ordered cell, which stands for a crystal whose mixed atoms are usually disordered. Its gap and band edges may differ from a random one's by a few tenths of an eV.", "Nothing tests how far the two crystals would react in time, or whether this interface could be grown. Other faces, endings or oxygen contents can give very different values."], "caution": "Some of these results are doubtful; see the notes after them.", "substrate": {"formula": "SnNb2O6", "space_group": "C2/c", "lattice_lengths_A": [17.081, 4.876, 5.55], "face": "(100)", "cells_in_the_ending": 1, "outer_planes_before_relaxing": "Sn, O₂ at 1.2 Å, O₂ at 2.4 Å, Nb₂ at 2.9 Å (the cut goes through a plane of Sn₂, and leaves it partly filled, with Sn)", "on_the_relaxed_bare_face": "each element's outermost atom lies at a depth of 0.0 Å for Sn, 0.8 Å for O and 2.4 Å for Nb", "hse06_gap_eV": 2.48, "r2scan_rvv10_gap_without_spin_orbit_coupling_eV": 1.91, "spin_orbit_coupling_included": true, "bare_ionisation_energy_eV": 5.57, "bare_electron_affinity_eV": 3.09}, "film": {"formula": "InGaN2", "space_group": "Pmc2_1", "lattice_lengths_A": [3.341, 5.848, 5.45], "face": "(010)", "cells_in_the_ending": 1, "outer_planes_before_relaxing": "InN, GaN at 1.0 Å, GaN at 2.8 Å", "on_the_relaxed_bare_face": "each element's outermost atom lies at a depth of 0.0 Å for N, 0.2 Å for In and 0.9 Å for Ga", "note": "The lattice lengths are the unstrained crystal's, and the bare levels the strained film's.", "hse06_gap_eV": 1.59, "r2scan_rvv10_gap_without_spin_orbit_coupling_eV": 0.82, "spin_orbit_coupling_included": true, "bare_ionisation_energy_eV": 5.9, "bare_electron_affinity_eV": 4.31}, "fit": "3 cells of InGaN₂(010) on 2 of SnNb₂O₆(100), with [001] along [001], in 54.1 Å² and 204 atoms; the film is strained by +1.8% and −2.7% in the plane and +0.5% along its normal", "values": {"valence_offset_eV": 0.1, "conduction_offset_eV": -0.79, "work_of_separation_J_per_m2": 1.0, "shortest_distance_across_A": 2.16, "interface_dipole_eV": 0.43, "alignment": "between types I and II, as the two valence edges are nearly level"}, "standard_errors": {}, "definitions": {"valence_offset_eV": "The film's valence edge less the substrate's.", "conduction_offset_eV": "The film's conduction edge less the substrate's.", "work_of_separation_J_per_m2": "The energy to part the interface into two relaxed slabs, with the film still strained.", "shortest_distance_across_A": "The shortest distance between an atom of the substrate and one of the film.", "interface_dipole_eV": "How far joining raises the film's levels against the substrate's, from where a common vacuum level puts them."}, "search": ["the learned potential PET-MAD, with D3's dispersion, relaxed 32 placings of 2 pairs of endings, and has a work of separation of 0.96 J/m² for this one", "SnNb₂O₆ ends, before relaxing and in one cell of its face, in Sn, O₂ at 1.2 Å, O₂ at 2.4 Å, Nb₂ at 2.9 Å (the cut goes through a plane of Sn₂, and leaves it partly filled, with Sn)", "InGaN₂ ends, before relaxing and in one cell of its face, in InN, GaN at 1.0 Å, GaN at 2.8 Å", "InGaN₂'s indices are on its ordered cell's axes, and its (010) is the (10-10) face of its parent wurtzite"], "other_endings": ["in the same DFT with InGaN₂ ending in GaN, InN at 1.0 Å, which ranks 0.39 J/m² behind: valence offset −0.97 eV, conduction offset −1.86 eV, dipole +0.08 eV and work of separation 0.62 J/m², with a bare ionisation energy of 6.63 eV for InGaN₂ and N–Sn nearest across (its joined cell's furthest atom, of Sn, moved 0.63 Å)"], "bonding": "shortest distance across 2.16 Å (N–Sn, the film's atom first); contacts within 1.17 times their covalent radii and 0.7 Å of both atoms' shortest: N–Sn 3.7 per nm² at 2.16–2.18 Å, In–O 1.8 per nm² at 2.38 Å, In–Sn 1.8 per nm² at 2.86 Å", "structure": {"cell_A": [[0.0, 5.55, 0.0], [-9.753, 0.0, 0.0], [0.0, 0.0, 61.44]], "symbols": "Sn O O O O Nb Nb O O O O Nb Nb O O O O Sn Sn O O O O Nb Nb O O O O Nb Nb O O O O Sn Sn O O O O Nb Nb O O O O Nb Nb O O O O Sn Sn O O O O Nb Nb O O O O Nb Nb O O O O Sn Sn O O O O Nb Nb O O O O Nb Nb O O O O Sn Sn O O O O Nb Nb O O O O Nb Nb O O O O Sn In N Ga N N Ga N In In N Ga N N Ga N In In N Ga N N Ga N In In N Ga N N Ga N In In N Ga N N Ga N In In N Ga N N Ga N In In N Ga N N Ga N In In N Ga N N Ga N In In N Ga N N Ga N In In N Ga N N Ga N In In N Ga N N Ga N In In N Ga N N Ga N In", "substrate_atoms": 108, "positions_from_the_learned_potential_A": [[-3.87, 0.71, 6.79], [-2.9, 4.57, 7.57], [-2.26, 1.7, 7.69], [-4.77, 2.81, 8.74], [-0.08, 0.15, 8.64], [-3.61, 4.15, 9.2], [-1.34, 1.46, 9.24], [-2.69, 0.39, 10.13], [-2.16, 3.18, 10.1], [-4.62, 4.39, 11.1], [-0.28, 1.6, 11.16], [-3.71, 0.62, 12.01], [-1.17, 3.4, 12.01], [-2.64, 2.05, 12.46], [-2.24, 4.83, 12.46], [-4.49, 0.19, 13.66], [-0.39, 2.97, 13.66], [-1.14, 1.09, 14.9], [-3.74, 3.86, 14.9], [-0.39, 4.76, 16.13], [-4.49, 1.98, 16.13], [-2.24, 2.9, 17.33], [-2.64, 0.12, 17.33], [-1.17, 4.33, 17.79], [-3.71, 1.55, 17.79], [-0.31, 0.59, 18.64], [-4.57, 3.37, 18.64], [-2.13, 4.51, 19.69], [-2.75, 1.73, 19.69], [-1.27, 0.77, 20.54], [-3.61, 3.55, 20.54], [-0.2, 2.2, 21.0], [-4.67, 4.98, 21.0], [-2.05, 0.34, 22.2], [-2.83, 3.12, 22.2], [-3.58, 1.24, 23.44], [-1.3, 4.01, 23.44], [-2.83, 4.91, 24.67], [-2.05, 2.13, 24.67], [-4.67, 3.05, 25.87], [-0.2, 0.27, 25.87], [-3.6, 4.49, 26.34], [-1.25, 1.7, 26.3], [-2.73, 0.72, 27.21], [-2.14, 3.53, 27.15], [-4.57, 4.63, 28.3], [-0.31, 1.91, 28.22], [-3.71, 0.97, 29.05], [-1.09, 3.66, 29.05], [-2.64, 2.39, 29.48], [-2.21, 5.11, 29.6], [-4.26, 0.47, 30.75], [-0.46, 3.45, 30.75], [-3.05, 4.57, 31.5], [-8.75, 0.71, 6.79], [-7.78, 4.57, 7.57], [-7.14, 1.7, 7.69], [-9.64, 2.81, 8.74], [-4.96, 0.15, 8.64], [-8.49, 4.15, 9.2], [-6.22, 1.46, 9.24], [-7.57, 0.39, 10.13], [-7.04, 3.18, 10.1], [-9.5, 4.39, 11.1], [-5.16, 1.6, 11.16], [-8.58, 0.62, 12.01], [-6.05, 3.4, 12.01], [-7.52, 2.05, 12.46], [-7.11, 4.83, 12.46], [-9.37, 0.19, 13.66], [-5.26, 2.97, 13.66], [-6.02, 1.09, 14.9], [-8.61, 3.86, 14.9], [-5.26, 4.76, 16.13], [-9.37, 1.98, 16.13], [-7.11, 2.9, 17.33], [-7.52, 0.12, 17.33], [-6.05, 4.33, 17.79], [-8.58, 1.55, 17.79], [-5.18, 0.59, 18.64], [-9.45, 3.37, 18.64], [-7.01, 4.51, 19.69], [-7.62, 1.73, 19.69], [-6.14, 0.77, 20.54], [-8.48, 3.55, 20.54], [-5.08, 2.2, 21.0], [-9.55, 4.98, 21.0], [-6.93, 0.34, 22.2], [-7.7, 3.12, 22.2], [-8.46, 1.24, 23.44], [-6.17, 4.01, 23.44], [-7.7, 4.91, 24.67], [-6.93, 2.13, 24.67], [-9.55, 3.05, 25.87], [-5.08, 0.27, 25.87], [-8.43, 4.45, 26.34], [-6.13, 1.73, 26.32], [-7.58, 0.72, 27.19], [-7.0, 3.51, 27.19], [-9.42, 4.66, 28.21], [-5.22, 1.91, 28.3], [-8.54, 0.98, 29.02], [-5.97, 3.65, 29.27], [-7.53, 2.41, 29.54], [-7.12, 5.09, 29.67], [-9.32, 0.56, 30.63], [-5.36, 3.26, 30.97], [-8.46, 4.51, 31.54], [-8.94, 4.9, 54.39], [-8.94, 2.88, 54.65], [-0.81, 2.34, 53.78], [-0.81, 0.39, 53.56], [-0.81, 3.18, 51.94], [-0.81, 5.12, 51.75], [-8.94, 0.19, 50.87], [-8.94, 2.37, 50.83], [-8.94, 5.13, 48.8], [-8.94, 2.95, 48.75], [-0.81, 2.36, 47.81], [-0.81, 0.4, 47.7], [-0.81, 3.18, 46.04], [-0.81, 5.13, 45.94], [-8.94, 0.18, 45.0], [-8.94, 2.35, 44.94], [-8.94, 5.13, 42.92], [-8.94, 2.95, 42.87], [-0.81, 2.36, 41.93], [-0.81, 0.4, 41.82], [-0.81, 3.18, 40.16], [-0.81, 5.13, 40.06], [-8.94, 0.18, 39.12], [-8.94, 2.35, 39.06], [-8.95, 5.12, 37.05], [-8.94, 2.94, 36.98], [-0.82, 2.35, 36.04], [-0.82, 0.39, 35.92], [-0.81, 3.15, 34.23], [-0.82, 5.11, 34.16], [-8.9, 0.13, 33.35], [-8.88, 2.23, 33.26], [-2.44, 4.9, 54.39], [-2.44, 2.88, 54.65], [-4.06, 2.34, 53.78], [-4.06, 0.39, 53.56], [-4.06, 3.18, 51.94], [-4.06, 5.12, 51.75], [-2.44, 0.19, 50.87], [-2.44, 2.37, 50.83], [-2.44, 5.13, 48.8], [-2.44, 2.95, 48.75], [-4.06, 2.36, 47.81], [-4.06, 0.4, 47.7], [-4.06, 3.18, 46.04], [-4.06, 5.13, 45.94], [-2.44, 0.18, 45.0], [-2.44, 2.35, 44.94], [-2.44, 5.13, 42.92], [-2.44, 2.95, 42.87], [-4.06, 2.36, 41.93], [-4.06, 0.4, 41.82], [-4.06, 3.18, 40.16], [-4.06, 5.13, 40.06], [-2.44, 0.18, 39.12], [-2.44, 2.35, 39.06], [-2.43, 5.12, 37.05], [-2.43, 2.95, 36.98], [-4.07, 2.37, 36.04], [-4.05, 0.42, 35.98], [-4.08, 3.21, 34.27], [-4.15, 5.19, 34.22], [-2.45, 0.2, 33.21], [-2.46, 2.33, 33.13], [-5.69, 4.9, 54.39], [-5.69, 2.88, 54.65], [-7.31, 2.34, 53.78], [-7.31, 0.39, 53.56], [-7.31, 3.18, 51.94], [-7.31, 5.12, 51.75], [-5.69, 0.19, 50.87], [-5.69, 2.37, 50.83], [-5.69, 5.13, 48.8], [-5.69, 2.95, 48.75], [-7.31, 2.36, 47.81], [-7.31, 0.4, 47.7], [-7.31, 3.18, 46.04], [-7.31, 5.13, 45.94], [-5.69, 0.18, 45.0], [-5.69, 2.35, 44.94], [-5.69, 5.13, 42.92], [-5.69, 2.95, 42.87], [-7.31, 2.36, 41.93], [-7.31, 0.4, 41.82], [-7.31, 3.18, 40.16], [-7.31, 5.13, 40.06], [-5.69, 0.18, 39.12], [-5.69, 2.35, 39.06], [-5.67, 5.13, 37.07], [-5.67, 2.96, 37.01], [-7.28, 2.35, 36.07], [-7.31, 0.41, 36.03], [-7.25, 3.17, 34.31], [-7.23, 5.15, 34.26], [-5.71, 0.23, 33.3], [-5.66, 2.33, 33.07]], "relaxed_positions_A": [[-3.87, 0.71, 6.79], [-2.9, 4.57, 7.57], [-2.26, 1.7, 7.69], [-4.77, 2.81, 8.74], [-0.08, 0.15, 8.64], [-3.61, 4.15, 9.2], [-1.34, 1.46, 9.24], [-2.69, 0.39, 10.13], [-2.16, 3.18, 10.1], [-4.62, 4.39, 11.1], [-0.28, 1.6, 11.16], [-3.71, 0.62, 12.01], [-1.17, 3.4, 12.01], [-2.64, 2.05, 12.46], [-2.24, 4.83, 12.46], [-4.49, 0.19, 13.66], [-0.39, 2.97, 13.66], [-1.14, 1.09, 14.9], [-3.74, 3.86, 14.9], [-0.39, 4.76, 16.13], [-4.49, 1.98, 16.13], [-2.24, 2.9, 17.33], [-2.64, 0.12, 17.33], [-1.17, 4.33, 17.79], [-3.71, 1.55, 17.79], [-0.31, 0.59, 18.64], [-4.57, 3.37, 18.64], [-2.13, 4.51, 19.69], [-2.75, 1.73, 19.69], [-1.27, 0.77, 20.54], [-3.61, 3.55, 20.54], [-0.2, 2.2, 21.0], [-4.67, 4.98, 21.0], [-2.05, 0.34, 22.2], [-2.83, 3.12, 22.2], [-3.58, 1.24, 23.44], [-1.3, 4.01, 23.44], [-2.83, 4.91, 24.67], [-2.05, 2.13, 24.67], [-4.67, 3.05, 25.87], [-0.2, 0.27, 25.87], [-3.6, 4.48, 26.34], [-1.25, 1.7, 26.31], [-2.72, 0.72, 27.22], [-2.14, 3.52, 27.15], [-4.57, 4.63, 28.28], [-0.3, 1.91, 28.21], [-3.71, 0.97, 29.05], [-1.09, 3.66, 29.05], [-2.65, 2.39, 29.5], [-2.21, 5.1, 29.62], [-4.29, 0.45, 30.73], [-0.44, 3.41, 30.74], [-3.08, 4.55, 31.52], [-8.75, 0.71, 6.79], [-7.78, 4.57, 7.57], [-7.14, 1.7, 7.69], [-9.64, 2.81, 8.74], [-4.96, 0.15, 8.64], [-8.49, 4.15, 9.2], [-6.22, 1.46, 9.24], [-7.57, 0.39, 10.13], [-7.04, 3.18, 10.1], [-9.5, 4.39, 11.1], [-5.16, 1.6, 11.16], [-8.58, 0.62, 12.01], [-6.05, 3.4, 12.01], [-7.52, 2.05, 12.46], [-7.11, 4.83, 12.46], [-9.37, 0.19, 13.66], [-5.26, 2.97, 13.66], [-6.02, 1.09, 14.9], [-8.61, 3.86, 14.9], [-5.26, 4.76, 16.13], [-9.37, 1.98, 16.13], [-7.11, 2.9, 17.33], [-7.52, 0.12, 17.33], [-6.05, 4.33, 17.79], [-8.58, 1.55, 17.79], [-5.18, 0.59, 18.64], [-9.45, 3.37, 18.64], [-7.01, 4.51, 19.69], [-7.62, 1.73, 19.69], [-6.14, 0.77, 20.54], [-8.48, 3.55, 20.54], [-5.08, 2.2, 21.0], [-9.55, 4.98, 21.0], [-6.93, 0.34, 22.2], [-7.7, 3.12, 22.2], [-8.46, 1.24, 23.44], [-6.17, 4.01, 23.44], [-7.7, 4.91, 24.67], [-6.93, 2.13, 24.67], [-9.55, 3.05, 25.87], [-5.08, 0.27, 25.87], [-8.44, 4.45, 26.34], [-6.12, 1.73, 26.32], [-7.58, 0.71, 27.19], [-7.01, 3.51, 27.19], [-9.42, 4.67, 28.2], [-5.21, 1.91, 28.28], [-8.55, 0.97, 29.02], [-5.97, 3.66, 29.26], [-7.53, 2.4, 29.54], [-7.14, 5.08, 29.69], [-9.35, 0.54, 30.62], [-5.34, 3.24, 30.93], [-8.46, 4.5, 31.54], [-8.92, 4.87, 54.41], [-8.92, 2.85, 54.67], [-0.79, 2.32, 53.81], [-0.8, 0.37, 53.58], [-0.8, 3.16, 51.96], [-0.8, 5.1, 51.77], [-8.92, 0.17, 50.89], [-8.92, 2.35, 50.86], [-8.92, 5.11, 48.83], [-8.92, 2.93, 48.77], [-0.8, 2.33, 47.83], [-0.8, 0.38, 47.72], [-0.8, 3.15, 46.07], [-0.8, 5.11, 45.96], [-8.92, 0.15, 45.02], [-8.92, 2.33, 44.96], [-8.92, 5.11, 42.95], [-8.92, 2.93, 42.89], [-0.8, 2.33, 41.95], [-0.8, 0.38, 41.84], [-0.8, 3.15, 40.19], [-0.8, 5.11, 40.08], [-8.92, 0.15, 39.14], [-8.92, 2.33, 39.09], [-8.94, 5.09, 37.07], [-8.93, 2.92, 36.99], [-0.8, 2.32, 36.06], [-0.81, 0.36, 35.93], [-0.79, 3.12, 34.25], [-0.81, 5.09, 34.17], [-8.88, 0.11, 33.35], [-8.86, 2.22, 33.27], [-2.42, 4.87, 54.41], [-2.42, 2.85, 54.67], [-4.05, 2.32, 53.81], [-4.05, 0.37, 53.58], [-4.05, 3.16, 51.96], [-4.05, 5.1, 51.77], [-2.42, 0.17, 50.89], [-2.42, 2.35, 50.86], [-2.42, 5.11, 48.83], [-2.42, 2.93, 48.77], [-4.05, 2.33, 47.83], [-4.05, 0.38, 47.72], [-4.05, 3.15, 46.07], [-4.05, 5.11, 45.96], [-2.42, 0.15, 45.02], [-2.42, 2.33, 44.96], [-2.42, 5.11, 42.95], [-2.42, 2.93, 42.89], [-4.05, 2.33, 41.95], [-4.05, 0.38, 41.84], [-4.05, 3.15, 40.19], [-4.05, 5.11, 40.08], [-2.42, 0.15, 39.14], [-2.42, 2.33, 39.09], [-2.41, 5.1, 37.07], [-2.41, 2.92, 36.99], [-4.06, 2.34, 36.07], [-4.04, 0.39, 36.0], [-4.07, 3.17, 34.31], [-4.13, 5.15, 34.24], [-2.45, 0.18, 33.22], [-2.45, 2.31, 33.17], [-5.67, 4.87, 54.41], [-5.67, 2.85, 54.67], [-7.3, 2.32, 53.81], [-7.3, 0.37, 53.58], [-7.3, 3.16, 51.96], [-7.3, 5.1, 51.77], [-5.67, 0.17, 50.89], [-5.67, 2.35, 50.86], [-5.67, 5.11, 48.83], [-5.67, 2.93, 48.77], [-7.3, 2.33, 47.83], [-7.3, 0.38, 47.72], [-7.3, 3.15, 46.07], [-7.3, 5.11, 45.96], [-5.67, 0.15, 45.02], [-5.67, 2.33, 44.96], [-5.67, 5.11, 42.95], [-5.67, 2.93, 42.89], [-7.3, 2.33, 41.95], [-7.3, 0.38, 41.84], [-7.3, 3.15, 40.19], [-7.3, 5.11, 40.08], [-5.67, 0.15, 39.14], [-5.67, 2.33, 39.09], [-5.66, 5.1, 37.09], [-5.66, 2.93, 37.03], [-7.27, 2.32, 36.1], [-7.3, 0.37, 36.04], [-7.23, 3.14, 34.33], [-7.22, 5.11, 34.28], [-5.7, 0.18, 33.31], [-5.65, 2.3, 33.1]], "largest_force_eV_per_A": 0.025}, "notes_on_the_results": {"warnings": ["SnNb₂O₆'s bare levels, and so the dipole, are those of its partly filled plane, and may be far from a real surface's. So may the line-up, where the crystals hardly bond.", "The crystals have begun to react or mix, and the values include that. These atoms have lost at least half of their shortest bonds to their own crystal, and are bonded to the other: 1 O of SnNb₂O₆ (from Sn to In)."]}, "run_times": ["structure search with the learned potential PET-MAD and D3 (204 atoms): 384 s on 16 vCPUs (AMD EPYC).", "r²SCAN+rVV10 potentials and edges of a bulk crystal in our DFT code, 2 runs (8 to 18 atoms): 4 to 25 s each on 16 vCPUs (AMD EPYC, Intel Xeon).", "HSE06 band edges of a bulk crystal in our DFT code (18 atoms): 12 s on 60 vCPUs (AMD EPYC).", "HSE06 band edges of a bulk crystal in our DFT code (8 atoms): 22 s on 16 vCPUs (AMD EPYC).", "r²SCAN+rVV10 relaxation of a slab in our DFT code, 5 runs (96 to 204 atoms): 98 to 1,450 s each on 16 vCPUs (Intel Xeon).", "r²SCAN+rVV10 single point of a slab in our DFT code, 5 runs (96 to 204 atoms): 62 to 375 s each on 16 vCPUs (Intel Xeon)."]}